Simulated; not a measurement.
{"series": "Light impurities in CoSi, at Co vacancies", "what_changes": "the guest", "about": "These values are gathered from the members' own records, and the series may have further members that aren't given here. A pair of members is compared in the methods that have both. The methods disagree on it if two put it in opposite orders, each by more than any stated margin, and it's otherwise too close to tell if one is within that margin. Signs are counted likewise. A percentage is null where the mean size is within the margin. Agreement between methods doesn't show that they're right.", "quantities": [{"quantity": "the static solution energy from the guest's element, with the removed atom going to its own pure element, in eV", "methods_and_checks": ["Calculated in VASP, in an ideal crystal, at r²SCAN's structures, which began from learned potentials' searches. The other methods are single points. We found no sound measurement for this sort of guest and host, so these values are unchecked."], "members": [{"member": "H", "note": "The guest's element is taken as H₂ gas. Its own record lists a doubt.", "r²SCAN": 1.9, "r²SCAN+rVV10": 1.93, "PBEsol": 1.99, "RPBE": 2.08}, {"member": "He", "note": "The guest's element is taken as He gas. Its own record lists a doubt.", "r²SCAN": 3.49, "r²SCAN+rVV10": 3.52, "PBEsol": 3.61, "RPBE": 3.59}, {"member": "B", "note": "The guest's element is taken as α-rhombohedral B. Its own record lists a doubt.", "r²SCAN": 3.78, "r²SCAN+rVV10": 3.82, "PBEsol": 3.85, "RPBE": 3.61}, {"member": "C", "note": "The guest's element is taken as diamond, which is not its standard state. Its own record lists a doubt.", "r²SCAN": 4.97, "r²SCAN+rVV10": 5.01, "PBEsol": 5.05, "RPBE": 4.77}, {"member": "N", "note": "The guest's element is taken as N₂ gas. Its own record lists a doubt.", "r²SCAN": 3.43, "r²SCAN+rVV10": 3.36, "PBEsol": 3.51, "RPBE": 3.74}, {"member": "O", "note": "The guest's element is taken as O₂ gas. Its own record lists a doubt.", "r²SCAN": 0.77, "r²SCAN+rVV10": 0.72, "PBEsol": 1.05, "RPBE": 1.24}, {"member": "F", "note": "The guest's element is taken as F₂ gas. Its own record lists a doubt.", "r²SCAN": 1.22, "r²SCAN+rVV10": 1.18, "PBEsol": 1.51, "RPBE": 1.56}, {"member": "P", "note": "The guest's element is taken as P₂ gas, which is not its standard state. That vacancy isn't a plain one: with the guest a host atom takes another element's site. Its own record lists a doubt.", "r²SCAN": 2.83, "r²SCAN+rVV10": 2.65, "PBEsol": 2.44, "RPBE": 2.89}, {"member": "S", "note": "The guest's element is taken as S₂ gas, which is not its standard state. Its own record lists a doubt.", "r²SCAN": 4.5, "r²SCAN+rVV10": 4.34, "PBEsol": 3.93, "RPBE": 4.29}, {"member": "Cl", "note": "The guest's element is taken as Cl₂ gas. Its own record lists a doubt.", "r²SCAN": 6.49, "r²SCAN+rVV10": 6.35, "PBEsol": 6.08, "RPBE": 6.31}, {"member": "Ar", "note": "The guest's element is taken as Ar gas. Its own record lists a doubt.", "r²SCAN": 11.45, "r²SCAN+rVV10": 11.34, "PBEsol": 10.84, "RPBE": 11.03}, {"member": "Br", "note": "The guest's element is taken as Br₂ gas, which is not its standard state. Its own record lists a doubt.", "r²SCAN": 8.26, "r²SCAN+rVV10": 8.1, "PBEsol": 7.55, "RPBE": 7.78}, {"member": "I", "note": "The guest's element is taken as I₂ gas, which is not its standard state. That vacancy isn't a plain one: with the guest a host atom takes another element's site. Its own record lists a doubt.", "r²SCAN": 9.98, "r²SCAN+rVV10": 9.78, "PBEsol": 9.02, "RPBE": 9.24}], "agreement": {"margin": 0.03, "all methods": {"on_each_member's_sign": {"agree": 13, "disagree": 0}, "on_each_pair's_order": {"agree": 75, "disagree": 2, "too_close_to_tell": 1}}, "r²SCAN+rVV10 against r²SCAN": {"on_each_member's_sign": {"agree": 13, "disagree": 0}, "on_each_pair's_order": {"agree": 78, "disagree": 0}, "mean_difference": -0.0746, "mean_absolute_difference_as_percent_of_the_mean_size": 2.0, "mean_absolute_difference_in_changes_between_members_as_percent_of_their_mean_size": 2.8}, "PBEsol against r²SCAN": {"on_each_member's_sign": {"agree": 13, "disagree": 0}, "on_each_pair's_order": {"agree": 78, "disagree": 0}, "mean_difference": -0.203, "mean_absolute_difference_as_percent_of_the_mean_size": 7.4, "mean_absolute_difference_in_changes_between_members_as_percent_of_their_mean_size": 12.7}, "RPBE against r²SCAN": {"on_each_member's_sign": {"agree": 13, "disagree": 0}, "on_each_pair's_order": {"agree": 75, "disagree": 2, "too_close_to_tell": 1}, "mean_difference": -0.0723, "mean_absolute_difference_as_percent_of_the_mean_size": 6.1, "mean_absolute_difference_in_changes_between_members_as_percent_of_their_mean_size": 11.0}}}, {"quantity": "the static binding energy of an interstitial guest to the vacancy, positive where they attract, in eV", "methods_and_checks": ["Calculated in VASP, in an ideal crystal, at r²SCAN's structures, which began from learned potentials' searches. The other methods are single points. We found no sound measurement for this sort of guest and host, so these values are unchecked."], "members": [{"member": "H", "note": "Its own record lists a doubt.", "r²SCAN": 0.23, "r²SCAN+rVV10": 0.24, "PBEsol": 0.24, "RPBE": 0.24}, {"member": "He", "note": "Its own record lists a doubt.", "r²SCAN": 3.82, "r²SCAN+rVV10": 3.87, "PBEsol": 3.7, "RPBE": 3.57}, {"member": "B", "note": "Its own record lists a doubt.", "r²SCAN+rVV10": 0.47, "PBEsol": 0.57, "RPBE": 0.4}, {"member": "C", "note": "Its own record lists a doubt.", "r²SCAN+rVV10": 0.77, "PBEsol": 0.77, "RPBE": 0.61}, {"member": "N", "note": "Its own record lists a doubt.", "r²SCAN+rVV10": 0.79, "PBEsol": 0.83, "RPBE": 0.73}, {"member": "O", "note": "Its own record lists a doubt.", "r²SCAN": 1.71, "r²SCAN+rVV10": 1.76, "PBEsol": 1.75, "RPBE": 1.63}, {"member": "F", "note": "Its own record lists a doubt.", "PBEsol": 2.98, "RPBE": 2.76}, {"member": "P", "note": "That vacancy isn't a plain one: with the guest a host atom takes another element's site. Its own record lists a doubt.", "r²SCAN": 3.38, "r²SCAN+rVV10": 3.5, "PBEsol": 3.55, "RPBE": 3.1}, {"member": "S", "note": "Its own record lists a doubt.", "r²SCAN": 3.18, "r²SCAN+rVV10": 3.29, "PBEsol": 3.39, "RPBE": 2.98}, {"member": "Cl", "note": "Its own record lists a doubt.", "r²SCAN": 3.65, "r²SCAN+rVV10": 3.76, "PBEsol": 3.78, "RPBE": 3.46}, {"member": "Ar", "note": "Its own record lists a doubt.", "r²SCAN": 4.75, "r²SCAN+rVV10": 4.89, "PBEsol": 4.81, "RPBE": 4.38}, {"member": "Br", "note": "Its own record lists a doubt.", "r²SCAN": 4.11, "r²SCAN+rVV10": 4.25, "PBEsol": 4.31, "RPBE": 3.85}, {"member": "I", "note": "That vacancy isn't a plain one: with the guest a host atom takes another element's site. Its own record lists a doubt.", "r²SCAN+rVV10": 3.68, "PBEsol": 3.72, "RPBE": 3.27}]}]}